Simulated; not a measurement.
{"formula": "La3NiSiS7", "space_group": "P1", "property": "orbital make-up of the electronic states", "method": {"name": "r²SCAN, with Löwdin's projections of the states", "program": "our DFT code", "known_error": "In our tests on 61 crystals, our DFT code and VASP agreed within 0.05 eV on a centre and 1 point on a share nine times in ten, but another choice of orbitals often changes a share by 10 to 60% of itself, and typically moves a centre by 0.1 eV, or by 0.3 for an early metal's d and 0.7 for a metal's p."}, "notes": ["Our DFT code projects the states on free atoms' orbitals, made orthogonal by Löwdin's method, and our own script averages over energy, so counts and shares are approximate.", "A shell's centre is the mean energy of the middle 80% of its filled states, over all its element's atoms, and its marks are the means around their 10% and 90% points. Its count includes its share of the bonds, so a formally empty shell has one too.", "Energies are from the valence-band top, and states are counted down to −12 eV, or −17 for La 5d, Si 3p and S 3p. A shell may have gaps between its marks, so its centre is a mean and needn't be a level. Weight in a distant band can pull a mark far out, and the centre too.", "The shares of the highest filled and the lowest empty state are means over any states that are degenerate with them. Those within 0.3 eV can differ, since a flatter band nearby can outweigh that state.", "The rest of the states lies in shells that aren't named, such as most elements' outer s, or in no orbital, as between the atoms. Most metals' empty p shells aren't projected on, so their neighbours' counts and shares take in part of that weight.", "The d shell of La is wide enough to take in part of the neighbours' states, so its weight in the filled states can be too high.", "The f shell of La is empty in the free atom, so its count is mixed in from other states, and its weight in the filled states depends much on the projection.", "r²SCAN puts the empty f levels of La too low, so their share of the lowest empty states can be too high.", "The remaining notes are on the crystal's structure and ground state.", "r²SCAN can choose the wrong magnetic order, or give one to a crystal that really has none."], "caution": "The crystal's structure or ground state is in some doubt; see the notes after the results.", "structure": {"cell": {"a": 5.832, "b": 10.36, "c": 10.36, "alpha": 60.12, "beta": 89.91, "gamma": 89.92}, "sites": [["La", "1a", 0, 0, 0], ["La", "1a", 0.0001, 0.485, 0.1128], ["La", "1a", 0.0032, 0.8904, 0.594], ["La", "1a", 0.5048, 0.2474, 0.4679], ["La", "1a", 0.5047, 0.3573, 0.8814], ["La", "1a", 0.5053, 0.7705, 0.3597], ["Ni", "1a", 0.0641, 0.1262, 0.2314], ["Ni", "1a", 0.4939, 0.125, 0.2377], ["Si", "1a", 0.4143, 0.7918, 0.9031], ["Si", "1a", 0.9209, 0.4582, 0.5702], ["S", "1a", 0.0179, 0.2064, 0.3947], ["S", "1a", 0.0189, 0.2886, 0.9895], ["S", "1a", 0.0199, 0.8812, 0.3219], ["S", "1a", 0.2768, 0.651, 0.8269], ["S", "1a", 0.2766, 0.7161, 0.1203], ["S", "1a", 0.2777, 0.009, 0.7623], ["S", "1a", 0.2806, 0.4581, 0.5694], ["S", "1a", 0.5136, 0.0416, 0.0755], ["S", "1a", 0.5144, 0.3709, 0.1523], ["S", "1a", 0.5154, 0.9626, 0.4824], ["S", "1a", 0.7749, 0.7916, 0.903], ["S", "1a", 0.7806, 0.5987, 0.6466], ["S", "1a", 0.7824, 0.2409, 0.71], ["S", "1a", 0.7825, 0.5345, 0.353]], "relaxed_in": "r²SCAN", "starting_structure": "a guess, made by putting other elements into another crystal's structure, and relaxing or resizing it with learned potentials"}, "values": {"filled_shells": {"La 5d": {"electrons_per_atom": 1.7, "centre_eV": null, "lower_mark_eV": null, "upper_mark_eV": -1.5}, "La 4f": {"electrons_per_atom": 0.2, "centre_eV": -2.26, "lower_mark_eV": -4.1, "upper_mark_eV": -0.5}, "Ni 3d": {"electrons_per_atom": 8.7, "centre_eV": -1.81, "lower_mark_eV": -3.9, "upper_mark_eV": -0.4}, "Si 3p": {"electrons_per_atom": 2.1, "centre_eV": null, "lower_mark_eV": null, "upper_mark_eV": -4.0}, "S 3p": {"electrons_per_atom": 4.7, "centre_eV": -3.24, "lower_mark_eV": -5.4, "upper_mark_eV": -1.7}}, "shares_within_0.3_eV_of_the_valence_band_top_percent": {"Ni 3d": 59, "S 3p": 20, "La 5d": 13, "La 4f": 4, "the rest": 4}, "shares_within_0.3_eV_of_the_conduction_band_bottom_percent": {"Ni 3d": 62, "S 3p": 17, "La 5d": 12, "La 4f": 5, "the rest": 4}, "shares_of_the_highest_filled_state_percent": {"Ni 3d": 58, "S 3p": 21, "La 5d": 13, "La 4f": 5, "the rest": 4}, "shares_of_the_lowest_empty_state_percent": {"Ni 3d": 61, "S 3p": 16, "La 5d": 14, "La 4f": 4, "the rest": 4}}, "ground_state": {"method": "r²SCAN", "program": "our DFT code", "energy_above_hull_meV_per_atom": 13, "magnetic_order": "antiferromagnetic"}, "notes_on_the_results": {"notes": ["Part of La 5d lies far down, among the s bands, which pull its lower mark down to −12.2 eV, and can pull its centre too, which comes out at −4.19 eV, so neither is given as a value.", "Part of Si 3p lies far down, among the s bands, which pull its lower mark down to −13.3 eV, and can pull its centre too, which comes out at −7.73 eV, so neither is given as a value.", "The remaining notes are on the crystal's structure and ground state.", "The crystal's relaxation began in space group P6_3 with 24 atoms in the primitive cell, and didn't keep that symmetry.", "Without a U, the gap in r²SCAN of a compound with moments on an open d shell can be several times too narrow."]}, "run_times": {"this_property": ["Our DFT code, r²SCAN single point with density of states (48 atoms, 48 k-points, 294-point k-mesh for the density of states, spin-polarised): 50 min on 16 vCPUs (AMD EPYC)."]}}